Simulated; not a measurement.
{"title": "Native point defects in TiSi2", "crystal": {"formula": "TiSi2", "structure": "C49", "space group": "Cmcm (63)", "r²SCAN conventional cell's edges in Å, and its angles": [3.527, 13.514, 3.565, 90.0, 90.0, 90.0]}, "method": "Plane-wave PAW DFT in our DFT code, in a periodic cell of 108 sites, at the perfect crystal's lattice at 0 K, with no spin–orbit coupling or zero-point energy. The learned potential PET-MAD proposed the starting structures, and gives none of the values. Structures and vibrations are r²SCAN's, without spin, with 0.25 eV of Gaussian smearing and k-points about 0.25 Å⁻¹ apart. Energies are single points on an interpolated mesh that is three times as fine, extrapolated from 0.15 eV of smearing to none, each with a search for lower electronic and magnetic states at 0.36 Å⁻¹. PBEsol and RPBE take those structures, scaled to their own volumes of the crystal. The smooth cutoff's middle is 360 eV in r²SCAN and 360 eV in the others. Each energy is corrected to zero pressure, by r²SCAN's stress and bulk modulus. The vibrations of 3 higher forms were run separately, in 10 minutes on an H100, and aren't among its listed runs.", "lab_check": "This method missed its lab check. The main method differed from the measured values of 12 energies of vacancies' formation and migration by 12% on average; 5 elements' activation energies of self-diffusion by 3% on average; 5 elements' diffusion coefficients at high temperatures by a factor of 6.9 on average (all too low); 7 tracers' activation energies in compounds by 27% on average (5 too high); and 4 tracers' diffusion coefficients in compounds by a factor of 110 on average (all too low). Those are in Al, Co, Cu, Mo, MoSi2, Ni2Si, Ni3Al, NiAl, TiAl and W, and we found no firm value for Ru, Rh or Ir. Only the compounds' tracers were outside our limits. Compounds were taken as exactly stoichiometric, though a slight excess of one element can move their energies by more than these misses.", "our_tests": "In r²SCAN, in five or six crystals of high symmetry, cells of over twice the size moved 24 single defects' formation energies by 2% on average (0.13 eV at most), and 10 vacancies' barriers by 2% (0.08 eV). One of those cells' 9 searches for an interstitial missed its lowest form, by 0.2 eV. Denser k-points moved such energies by under 1% on average, and prefactors by up to threefold. A second search, on another potential, repeated 20 of 20 defects' barriers, and VASP's single points differed on 13 by under 1% on average (0.04 eV at most). A search can still miss a lower form or route. ", "about": "Defects are dilute and in equilibrium, which a real film may be far from at 400 °C or less. All methods take their entropies from r²SCAN's classical harmonic vibrations, with any under 1.0 THz raised to that, and with an even thermal expansion to first order. Electrons' and spins' entropies are left out. A compound's formation energies are effective ones: the slope of the Arrhenius plot of a defect's number at 300 °C, at a fixed composition, which is about zero for the defect that holds an excess. An excess of either element is held in solution, though a real crystal may shed it as another phase. Lengths are in Å, volumes in Å³, charges in e and moments in μB. Bader charges are rough, and are left out where the program found their basins unstable.", "search": "Each unlike site's vacancy or antisite was shaken, and an extra atom was tried in the holes and as dumbbells. DFT relaxed the lowest few of each. A compound's vacancy may fall lower by taking in an atom of the other element, which isn't sought here.", "supercell": [[10.5808, 0.0, 0.0], [0.0, 0.0, 10.6955], [0.0, -13.514, 0.0]], "perfect crystal, in r²SCAN": {"Si": {"mean Bader charge": -0.62, "mean Bader volume": 16.35}, "Ti": {"mean Bader charge": 1.25, "mean Bader volume": 9.8}}, "sets of far-apart defects that keep the composition, eV": {"the vacancies of one formula unit": {"r²SCAN": 2.7, "PBEsol": 3.14, "RPBE": 2.43}, "one antisite of each kind": {"r²SCAN": 5.07, "PBEsol": 4.85, "RPBE": 4.43}, "Ti's vacancy and interstitial": {"r²SCAN": 6.81, "PBEsol": 6.84, "RPBE": 6.11}, "Si's vacancy and interstitial": {"r²SCAN": 5.16, "PBEsol": 5.41, "RPBE": 4.84}}, "defects": [{"defect": "Si vacancy", "stoichiometric": {"effective formation energy, eV": {"r²SCAN": 0.9, "PBEsol": 1.04, "RPBE": 0.81}, "log10 of its share of the sites at 400 °C": {"r²SCAN": -6.5, "PBEsol": -7.6, "RPBE": -5.9}}, "0.2 at.% more Si": {"effective formation energy, eV": {"r²SCAN": 1.35, "PBEsol": 1.57, "RPBE": 1.21}, "log10 of its share of the sites at 400 °C": {"r²SCAN": -8.7, "PBEsol": -10.3, "RPBE": -7.7}}, "0.2 at.% more Ti": {"effective formation energy, eV": {"r²SCAN": 0.06, "PBEsol": 0.29, "RPBE": 0.05}, "log10 of its share of the sites at 400 °C": {"r²SCAN": -2.3, "PBEsol": -3.4, "RPBE": -2.3}}, "r²SCAN relaxation volume": -3.2, "in r²SCAN": {"parts": [{"part": "Si vacancy", "site's multiplicity and symmetry": "4, m2m", "neighbours": {"Si": "2 at 2.04", "Ti": "4 at 2.63, 2 at 2.84"}, "neighbours in the perfect cell": {"Si": "2 at 2.38", "Ti": "4 at 2.58, 2 at 2.81"}, "neighbours' mean Bader charges": {"Si": -0.92, "Ti": 1.25}}]}, "structure": {"elements, in order": "Si71Ti36", "positions": [[1.7631, -13.0076, 1.0988], [1.7636, -10.1502, 2.6737], [1.7633, -3.3424, 0.9107], [1.7636, -0.7538, 6.2221], [1.7637, -13.0068, 4.2488], [1.7633, -10.143, 6.2251], [1.7638, -3.3425, 4.4377], [1.7635, -0.7539, 9.8201], [1.7634, -12.7176, 8.0211], [1.7633, -10.1426, 9.8178], [1.7634, -3.3861, 8.0219], [3.5267, -7.5457, 2.6744], [3.524, -5.9616, 0.8921], [3.5043, -3.3201, 2.6736], [3.5178, -10.1528, 0.8965], [3.5238, -7.5462, 6.2381], [3.5242, -5.9614, 4.4566], [3.5234, -3.3681, 6.2361], [3.5178, -10.153, 4.451], [3.5237, -7.5462, 9.806], [3.5243, -5.9708, 8.0221], [3.5233, -3.3682, 9.8071], [3.5218, -10.1592, 8.0212], [5.2453, -0.7795, 2.6735], [5.2961, -12.7273, 0.8832], [5.292, -10.129, 2.674], [5.2881, -3.3783, 0.8934], [5.2957, -0.7962, 6.2432], [5.2957, -12.7274, 4.4633], [5.2831, -10.137, 6.2374], [5.288, -3.3783, 4.4545], [5.2964, -0.7968, 9.799], [5.2739, -12.7259, 8.0213], [5.2829, -10.1368, 9.8056], [5.2881, -3.3873, 8.0219], [7.0535, -7.5463, 2.6743], [7.0537, -5.9672, 0.8935], [7.0541, -3.3762, 2.6736], [7.0536, -10.1436, 0.8911], [7.0537, -7.5469, 6.2393], [7.0536, -5.9672, 4.4551], [7.054, -3.371, 6.2358], [7.0539, -10.1439, 4.4565], [7.0537, -7.547, 9.8049], [7.0537, -5.9702, 8.0221], [7.0544, -3.3711, 9.8071], [7.0537, -10.1447, 8.0216], [8.8631, -0.7797, 2.6735], [8.8122, -12.7273, 0.8834], [8.8156, -10.1287, 2.6738], [8.8194, -3.3779, 0.8934], [8.8124, -0.7964, 6.2429], [8.8121, -12.7275, 4.4635], [8.8245, -10.137, 6.2375], [8.819, -3.3783, 4.4548], [8.8125, -0.7968, 9.7998], [8.8341, -12.7266, 8.0214], [8.8246, -10.137, 9.8059], [8.82, -3.3874, 8.0217], [0.0, -7.5454, 2.6743], [0.0024, -5.9613, 0.892], [0.0221, -3.3203, 2.6746], [0.0089, -10.1531, 0.8965], [0.0027, -7.5463, 6.2381], [0.0024, -5.9612, 4.4567], [0.0043, -3.3683, 6.2357], [0.0088, -10.153, 4.4509], [0.0028, -7.5462, 9.806], [0.0023, -5.9707, 8.022], [0.0042, -3.3678, 9.8074], [0.0048, -10.1598, 8.0214], [1.7632, -5.3684, 2.6743], [1.7632, -8.1419, 0.8937], [1.7634, -5.3677, 6.2397], [1.7633, -8.142, 4.4552], [1.7632, -5.3676, 9.8046], [1.7632, -8.1588, 8.022], [3.5642, -12.1035, 2.6733], [3.5571, -1.3935, 0.8509], [3.5088, -12.1319, 6.2207], [3.5567, -1.3937, 4.4956], [3.5088, -12.1314, 9.8216], [3.5183, -1.3951, 8.0214], [5.2885, -5.363, 2.6742], [5.2903, -8.1486, 0.8901], [5.2912, -5.3678, 6.2402], [5.2903, -8.1486, 4.4587], [5.2912, -5.3679, 9.8041], [5.289, -8.1526, 8.022], [7.0544, -12.1223, 2.6734], [7.054, -1.3919, 0.9038], [7.0539, -12.1224, 6.2477], [7.054, -1.3921, 4.443], [7.0541, -12.1221, 9.7947], [7.0545, -1.3949, 8.0212], [8.8189, -5.3628, 2.6742], [8.8172, -8.1485, 0.8901], [8.816, -5.3681, 6.2402], [8.8172, -8.1486, 4.4587], [8.816, -5.3679, 9.8041], [8.8186, -8.1529, 8.0222], [-0.0374, -12.1033, 2.6734], [-0.0289, -1.3936, 0.8518], [0.0184, -12.1319, 6.2203], [-0.0293, -1.3937, 4.4958], [0.0186, -12.132, 9.8221], [0.0089, -1.3951, 8.0212]]}}, {"defect": "Si vacancy", "stoichiometric": {"effective formation energy, eV": {"r²SCAN": 1.22, "PBEsol": 1.22, "RPBE": 1.08}, "log10 of its share of the sites at 400 °C": {"r²SCAN": -8.5, "PBEsol": -8.5, "RPBE": -7.5}}, "0.2 at.% more Si": {"effective formation energy, eV": {"r²SCAN": 1.67, "PBEsol": 1.74, "RPBE": 1.48}, "log10 of its share of the sites at 400 °C": {"r²SCAN": -10.7, "PBEsol": -11.2, "RPBE": -9.3}}, "0.2 at.% more Ti": {"effective formation energy, eV": {"r²SCAN": 0.39, "PBEsol": 0.46, "RPBE": 0.32}, "log10 of its share of the sites at 400 °C": {"r²SCAN": -4.3, "PBEsol": -4.3, "RPBE": -3.9}}, "r²SCAN relaxation volume": -4.5, "in r²SCAN": {"parts": [{"part": "Si vacancy", "site's multiplicity and symmetry": "4, m2m", "neighbours": {"Si": "4 at 2.40, 2 at 2.99", "Ti": "4 at 2.73"}, "neighbours in the perfect cell": {"Si": "4 at 2.51, 2 at 3.13", "Ti": "4 at 2.66"}, "neighbours' mean Bader charges": {"Si": -0.56, "Ti": 1.24}}]}}, {"defect": "Ti vacancy", "stoichiometric": {"effective formation energy, eV": {"r²SCAN": 0.9, "PBEsol": 1.05, "RPBE": 0.81}, "log10 of its share of the sites at 400 °C": {"r²SCAN": -6.8, "PBEsol": -7.9, "RPBE": -6.1}}, "0.2 at.% more Si": {"effective formation energy, eV": {"r²SCAN": 0.0, "PBEsol": 0.0, "RPBE": 0.0}, "log10 of its share of the sites at 400 °C": {"r²SCAN": -2.5, "PBEsol": -2.5, "RPBE": -2.5}}, "0.2 at.% more Ti": {"effective formation energy, eV": {"r²SCAN": 2.57, "PBEsol": 2.56, "RPBE": 2.34}, "log10 of its share of the sites at 400 °C": {"r²SCAN": -15.3, "PBEsol": -16.4, "RPBE": -13.3}}, "r²SCAN relaxation volume": -4.9, "in r²SCAN": {"parts": [{"part": "Ti vacancy", "neighbours": {"Si": "4 at 2.44, 2 at 2.57, 2 at 2.59, 2 at 2.73"}, "neighbours in the perfect cell": {"Si": "4 at 2.58, 4 at 2.66, 2 at 2.81"}, "neighbours' mean Bader charges": {"Si": -0.5}}]}, "structure": {"elements, in order": "Si72Ti35", "positions": [[1.7635, -0.786, 2.6738], [1.7635, -12.7282, 0.8882], [1.7635, -10.121, 2.6738], [1.7635, -3.4832, 0.9277], [1.7635, -0.8042, 6.2354], [1.7635, -12.7282, 4.4593], [1.7635, -10.1178, 6.2324], [1.7635, -3.4834, 4.4201], [1.7635, -0.804, 9.8076], [1.7635, -12.7335, 8.0215], [1.7635, -10.1178, 9.8108], [1.7635, -3.3681, 8.0216], [3.4934, -7.4705, 2.6739], [3.4144, -5.875, 0.9504], [3.5009, -3.4429, 2.6738], [3.5289, -10.1382, 0.8961], [3.5326, -7.4913, 6.2095], [3.4146, -5.8751, 4.3975], [3.5234, -3.369, 6.2425], [3.5289, -10.1382, 4.4516], [3.5326, -7.4912, 9.8338], [3.5423, -5.9733, 8.0217], [3.5234, -3.3689, 9.8007], [3.5232, -10.1335, 8.0216], [5.2836, -0.8123, 2.6738], [5.2877, -12.7347, 0.8951], [5.2892, -10.135, 2.6739], [5.2924, -3.3874, 0.8962], [5.2879, -0.7925, 6.2366], [5.2877, -12.7348, 4.4525], [5.2885, -10.1274, 6.238], [5.2924, -3.3875, 4.4514], [5.2879, -0.7925, 9.8064], [5.289, -12.7258, 8.0215], [5.2885, -10.1274, 9.8052], [5.2862, -3.391, 8.0216], [7.0539, -7.5634, 2.6739], [7.0539, -5.9851, 0.8904], [7.0539, -3.3755, 2.6738], [7.0539, -10.1384, 0.888], [7.0539, -7.5537, 6.2433], [7.0538, -5.9852, 4.4574], [7.0539, -3.3784, 6.2342], [7.0539, -10.1384, 4.4596], [7.0539, -7.5536, 9.7999], [7.0538, -5.9632, 8.0216], [7.0539, -3.3785, 9.8089], [7.0539, -10.1422, 8.0216], [8.8243, -0.8122, 2.6738], [8.8201, -12.7346, 0.8951], [8.8186, -10.1349, 2.6738], [8.8155, -3.3875, 0.8962], [8.8199, -0.7925, 6.2366], [8.8202, -12.7347, 4.4525], [8.8193, -10.1274, 6.238], [8.8154, -3.3875, 4.4515], [8.82, -0.7924, 9.8065], [8.8188, -12.7259, 8.0215], [8.8193, -10.1274, 9.8052], [8.8217, -3.391, 8.0216], [0.0336, -7.4704, 2.6738], [0.1123, -5.875, 0.9503], [0.026, -3.4431, 2.6737], [-0.002, -10.1382, 0.896], [-0.0056, -7.4914, 6.2095], [0.1124, -5.8751, 4.3975], [0.0035, -3.369, 6.2425], [-0.0019, -10.1382, 4.4516], [-0.0057, -7.4913, 9.8338], [-0.0154, -5.9734, 8.0216], [0.0036, -3.3689, 9.8007], [0.0038, -10.1335, 8.0216], [1.7635, -8.1461, 0.8781], [1.7634, -5.3537, 6.2659], [1.7635, -8.146, 4.4697], [1.7634, -5.3536, 9.7775], [1.7635, -8.1346, 8.0217], [3.5246, -12.1292, 2.6738], [3.5199, -1.4115, 0.895], [3.526, -12.1239, 6.2374], [3.5199, -1.4116, 4.4525], [3.526, -12.1239, 9.8056], [3.53, -1.3873, 8.0215], [5.2808, -5.3659, 2.6739], [5.2944, -8.1572, 0.902], [5.2874, -5.3737, 6.2311], [5.2944, -8.1572, 4.4458], [5.2874, -5.3737, 9.8121], [5.2861, -8.1498, 8.0216], [7.0539, -12.1291, 2.6738], [7.054, -1.3924, 0.889], [7.0539, -12.1257, 6.2391], [7.0539, -1.3924, 4.4585], [7.0539, -12.1257, 9.804], [7.0539, -1.3993, 8.0216], [8.8269, -5.366, 2.6739], [8.8134, -8.1572, 0.9019], [8.8203, -5.3738, 6.2311], [8.8134, -8.1572, 4.4457], [8.8204, -5.3737, 9.812], [8.8216, -8.1499, 8.0216], [0.0024, -12.1292, 2.6738], [0.0071, -1.4115, 0.895], [0.0011, -12.1239, 6.2374], [0.0072, -1.4117, 4.4525], [0.0011, -12.1239, 9.8056], [-0.0029, -1.3873, 8.0215]]}}, {"defect": "Si on Ti's site", "stoichiometric": {"effective formation energy, eV": {"r²SCAN": 2.71, "PBEsol": 2.6, "RPBE": 2.32}, "log10 of its share of the sites at 400 °C": {"r²SCAN": -18.2, "PBEsol": -17.2, "RPBE": -15.2}}, "0.2 at.% more Si": {"effective formation energy, eV": {"r²SCAN": 1.36, "PBEsol": 1.02, "RPBE": 1.1}, "log10 of its share of the sites at 400 °C": {"r²SCAN": -11.7, "PBEsol": -9.2, "RPBE": -9.8}}, "0.2 at.% more Ti": {"effective formation energy, eV": {"r²SCAN": 5.22, "PBEsol": 4.86, "RPBE": 4.61}, "log10 of its share of the sites at 400 °C": {"r²SCAN": -30.8, "PBEsol": -29.9, "RPBE": -25.9}}, "r²SCAN relaxation volume": 5.6, "note": "It has an unstable vibration, of 0.96i THz, and so may not be a minimum, though that counts here as a soft, stable one.", "in r²SCAN": {"parts": [{"part": "Si on Ti's site", "neighbours": {"Si": "4 at 2.46, 4 at 2.62"}, "Bader charge": 0.05, "Bader volume": 13.7}]}, "structure": {"elements, in order": "Si73Ti35", "positions": [[1.7634, -0.7732, 2.6738], [1.7635, -12.7123, 0.8899], [1.7636, -10.1416, 2.6739], [1.7634, -3.3351, 0.841], [1.7636, -0.7824, 6.2424], [1.7635, -12.7126, 4.4581], [1.7636, -10.1342, 6.2357], [1.7633, -3.3382, 4.5054], [1.7636, -0.7819, 9.8009], [1.7635, -12.7145, 8.0216], [1.7636, -10.1344, 9.8075], [1.7636, -3.3636, 8.0216], [3.5148, -7.5696, 2.6741], [3.4549, -5.9696, 0.938], [3.5788, -3.3219, 2.6738], [3.5323, -10.1506, 0.8927], [3.535, -7.5263, 6.2294], [3.4539, -5.9681, 4.4092], [3.5365, -3.3735, 6.2472], [3.5323, -10.1505, 4.4551], [3.5349, -7.5274, 9.8134], [3.5402, -5.9759, 8.0218], [3.5368, -3.3735, 9.7961], [3.5244, -10.1421, 8.0216], [5.2931, -0.788, 2.674], [5.2924, -12.7247, 0.89], [5.2945, -10.1407, 2.6739], [5.2979, -3.3864, 0.884], [5.293, -0.7883, 6.2406], [5.2923, -12.7246, 4.4579], [5.2902, -10.1349, 6.241], [5.2979, -3.3865, 4.464], [5.2931, -0.7882, 9.8027], [5.2918, -12.7235, 8.0217], [5.2902, -10.135, 9.8023], [5.2946, -3.3876, 8.0215], [7.054, -7.5592, 2.6739], [7.0541, -5.9858, 0.8876], [7.0538, -3.363, 2.674], [7.0538, -10.148, 0.8867], [7.0538, -7.555, 6.2452], [7.0541, -5.9859, 4.4602], [7.0537, -3.3759, 6.2421], [7.0538, -10.148, 4.4611], [7.0539, -7.5549, 9.7981], [7.054, -5.9634, 8.0216], [7.0537, -3.3759, 9.8012], [7.0537, -10.1445, 8.0216], [8.8144, -0.7865, 2.674], [8.8152, -12.724, 0.8898], [8.8132, -10.1409, 2.6739], [8.8096, -3.3862, 0.8833], [8.8145, -0.788, 6.2408], [8.8153, -12.7241, 4.4582], [8.8174, -10.1352, 6.241], [8.8097, -3.3863, 4.4645], [8.8143, -0.7879, 9.8026], [8.8157, -12.7232, 8.0216], [8.8175, -10.1352, 9.8022], [8.8132, -3.3874, 8.0216], [0.012, -7.573, 2.6741], [0.0706, -5.9734, 0.9364], [-0.055, -3.3161, 2.6738], [-0.0052, -10.1508, 0.8926], [-0.0076, -7.5287, 6.2307], [0.0716, -5.9723, 4.4111], [-0.0094, -3.3734, 6.2473], [-0.0052, -10.1507, 4.4552], [-0.0074, -7.5293, 9.8123], [-0.0129, -5.9763, 8.0218], [-0.0095, -3.3734, 9.796], [0.0028, -10.1422, 8.0216], [1.754, -4.9831, 2.6696], [1.7636, -8.1838, 0.8672], [1.7635, -5.3541, 6.2653], [1.7636, -8.1831, 4.4802], [1.7636, -5.3539, 9.7785], [1.764, -8.1475, 8.0215], [3.5294, -12.1276, 2.6739], [3.5316, -1.3776, 0.8848], [3.5297, -12.1255, 6.2396], [3.5312, -1.3782, 4.4629], [3.5298, -12.1255, 9.8037], [3.5321, -1.386, 8.0217], [5.3042, -5.3603, 2.674], [5.3004, -8.1678, 0.8939], [5.287, -5.3725, 6.2316], [5.3003, -8.1677, 4.4538], [5.2869, -5.3725, 9.8119], [5.2911, -8.1562, 8.0216], [7.0537, -12.1324, 2.674], [7.054, -1.3891, 0.8863], [7.0537, -12.1252, 6.2412], [7.054, -1.389, 4.4617], [7.0537, -12.1252, 9.8022], [7.0538, -1.3938, 8.0217], [8.8045, -5.3599, 2.6741], [8.8076, -8.1681, 0.8937], [8.8213, -5.3725, 6.2316], [8.8075, -8.1681, 4.454], [8.8213, -5.3725, 9.8118], [8.8165, -8.1564, 8.0215], [-0.0026, -12.1275, 2.674], [-0.005, -1.3766, 0.8842], [-0.0028, -12.1254, 6.2398], [-0.0047, -1.3771, 4.4635], [-0.0028, -12.1254, 9.8035], [-0.0052, -1.3859, 8.0217]]}}, {"defect": "Ti on Si's site", "stoichiometric": {"effective formation energy, eV": {"r²SCAN": 2.36, "PBEsol": 2.25, "RPBE": 2.12}, "log10 of its share of the sites at 400 °C": {"r²SCAN": -16.1, "PBEsol": -15.4, "RPBE": -14.3}}, "0.2 at.% more Si": {"effective formation energy, eV": {"r²SCAN": 3.71, "PBEsol": 3.83, "RPBE": 3.33}, "log10 of its share of the sites at 400 °C": {"r²SCAN": -22.6, "PBEsol": -23.5, "RPBE": -19.7}}, "0.2 at.% more Ti": {"effective formation energy, eV": {"r²SCAN": -0.15, "PBEsol": -0.01, "RPBE": -0.17}, "log10 of its share of the sites at 400 °C": {"r²SCAN": -3.5, "PBEsol": -2.7, "RPBE": -3.6}}, "r²SCAN relaxation volume": 6.4, "in r²SCAN": {"parts": [{"part": "Ti on Si's site", "site's multiplicity and symmetry": "4, m2m", "neighbours": {"Si": "2 at 2.59, 2 at 2.66, 2 at 2.68", "Ti": "4 at 2.65"}, "Bader charge": 0.94, "Bader volume": 10.9}]}, "structure": {"elements, in order": "Si71Ti37", "positions": [[1.7635, -12.9316, 0.9829], [1.7636, -10.1643, 2.6738], [1.7634, -3.3416, 0.8449], [1.7635, -0.7637, 6.2806], [1.7635, -12.9317, 4.3652], [1.7635, -10.1371, 6.2311], [1.7634, -3.3416, 4.5028], [1.7635, -0.7639, 9.763], [1.7634, -12.6812, 8.0219], [1.7634, -10.1371, 9.812], [1.7635, -3.3809, 8.0217], [3.5224, -7.5449, 2.6737], [3.5247, -5.9682, 0.8912], [3.5704, -3.3291, 2.674], [3.5208, -10.1545, 0.8952], [3.5228, -7.5516, 6.2369], [3.5247, -5.9682, 4.4562], [3.5386, -3.3848, 6.2541], [3.5209, -10.1545, 4.4526], [3.5228, -7.5515, 9.806], [3.5233, -5.9763, 8.0215], [3.5387, -3.385, 9.7893], [3.5276, -10.1468, 8.0217], [5.2619, -0.7636, 2.6741], [5.2921, -12.7195, 0.8805], [5.2844, -10.1375, 2.6739], [5.3004, -3.3862, 0.8766], [5.3269, -0.7749, 6.2658], [5.2921, -12.7193, 4.4675], [5.2864, -10.1286, 6.2368], [5.3004, -3.3862, 4.4711], [5.3269, -0.7751, 9.7778], [5.2913, -12.6957, 8.0218], [5.2864, -10.1286, 9.8064], [5.2979, -3.3956, 8.0216], [7.0538, -7.5602, 2.6737], [7.0538, -5.9781, 0.8958], [7.0538, -3.3738, 2.6739], [7.0538, -10.1353, 0.8949], [7.0538, -7.5527, 6.2374], [7.0538, -5.978, 4.4516], [7.0538, -3.3818, 6.2445], [7.0539, -10.1353, 4.4529], [7.0538, -7.5527, 9.8054], [7.0538, -5.9764, 8.0214], [7.0538, -3.3819, 9.7987], [7.0539, -10.1284, 8.0217], [8.846, -0.7632, 2.674], [8.8157, -12.719, 0.8805], [8.8234, -10.1373, 2.6738], [8.8071, -3.3863, 0.8765], [8.7807, -0.7748, 6.2658], [8.8157, -12.719, 4.4675], [8.8213, -10.1285, 6.2367], [8.8071, -3.3863, 4.4712], [8.7808, -0.7748, 9.7778], [8.8163, -12.6956, 8.0218], [8.8213, -10.1285, 9.8064], [8.8097, -3.3957, 8.0216], [0.0045, -7.5446, 2.6737], [0.0022, -5.9679, 0.8911], [-0.0441, -3.3293, 2.6741], [0.0061, -10.1544, 0.8952], [0.0041, -7.5515, 6.2369], [0.0022, -5.968, 4.4563], [-0.0117, -3.385, 6.2542], [0.0061, -10.1545, 4.4525], [0.0041, -7.5515, 9.806], [0.0036, -5.9762, 8.0215], [-0.0118, -3.385, 9.7891], [-0.0008, -10.1468, 8.0217], [1.7634, -5.3255, 2.6737], [1.7634, -8.1505, 0.8969], [1.7635, -5.3636, 6.2353], [1.7634, -8.1505, 4.4505], [1.7635, -5.3636, 9.8076], [1.7634, -8.1607, 8.0214], [3.5368, -12.1408, 2.6741], [3.6076, -1.3764, 0.7685], [3.5193, -12.1248, 6.235], [3.6076, -1.3763, 4.5796], [3.5193, -12.1248, 9.8086], [3.5382, -1.3961, 8.0218], [5.2847, -5.3561, 2.6737], [5.2857, -8.1504, 0.8929], [5.2931, -5.3772, 6.2397], [5.2857, -8.1505, 4.4545], [5.2932, -5.3772, 9.8031], [5.2885, -8.1489, 8.0214], [7.0539, -12.1118, 2.674], [7.0539, -1.3905, 0.9025], [7.0538, -12.0987, 6.2429], [7.0539, -1.3905, 4.4456], [7.0538, -12.0988, 9.8007], [7.0538, -1.3997, 8.0218], [8.8229, -5.3562, 2.6737], [8.822, -8.1505, 0.8929], [8.8145, -5.3773, 6.2397], [8.822, -8.1505, 4.4545], [8.8145, -5.3773, 9.8031], [8.8192, -8.1489, 8.0214], [-0.0097, -12.1407, 2.674], [-0.0809, -1.3765, 0.7681], [0.0076, -12.1248, 6.235], [-0.081, -1.3764, 4.58], [0.0076, -12.1247, 9.8086], [-0.0112, -1.396, 8.0218], [1.7627, -1.3785, 2.674]]}}, {"defect": "Ti on Si's site", "stoichiometric": {"effective formation energy, eV": {"r²SCAN": 3.21, "PBEsol": 2.98, "RPBE": 2.84}, "log10 of its share of the sites at 400 °C": {"r²SCAN": -21.3, "PBEsol": -19.7, "RPBE": -18.5}}, "0.2 at.% more Si": {"effective formation energy, eV": {"r²SCAN": 4.56, "PBEsol": 4.56, "RPBE": 4.06}, "log10 of its share of the sites at 400 °C": {"r²SCAN": -27.8, "PBEsol": -27.7, "RPBE": -24.0}}, "0.2 at.% more Ti": {"effective formation energy, eV": {"r²SCAN": 0.7, "PBEsol": 0.72, "RPBE": 0.56}, "log10 of its share of the sites at 400 °C": {"r²SCAN": -8.6, "PBEsol": -7.0, "RPBE": -7.8}}, "r²SCAN relaxation volume": 5.7, "in r²SCAN": {"parts": [{"part": "Ti on Si's site", "site's multiplicity and symmetry": "4, m2m", "neighbours": {"Si": "4 at 2.55, 2 at 2.96, 2 at 3.05", "Ti": "2 at 2.72, 2 at 2.74"}, "Bader charge": 1.12, "Bader volume": 10.4}]}}, {"defect": "Si interstitial", "stoichiometric": {"effective formation energy, eV": {"r²SCAN": 4.26, "PBEsol": 4.37, "RPBE": 4.03}, "log10 of its share of the sites at 400 °C": {"r²SCAN": -29.1, "PBEsol": -29.9, "RPBE": -27.5}}, "0.2 at.% more Si": {"effective formation energy, eV": {"r²SCAN": 3.81, "PBEsol": 3.84, "RPBE": 3.63}, "log10 of its share of the sites at 400 °C": {"r²SCAN": -27.0, "PBEsol": -27.2, "RPBE": -25.7}}, "0.2 at.% more Ti": {"effective formation energy, eV": {"r²SCAN": 5.09, "PBEsol": 5.12, "RPBE": 4.8}, "log10 of its share of the sites at 400 °C": {"r²SCAN": -33.4, "PBEsol": -34.2, "RPBE": -31.0}}, "r²SCAN relaxation volume": 19.1, "in r²SCAN": {"parts": [{"part": "Si interstitial", "neighbours": {"Si": "1 at 2.21, 4 at 2.25", "Ti": "4 at 2.70, 1 at 2.75"}}]}, "structure": {"elements, in order": "Si73Ti36", "positions": [[1.7634, -0.7985, 2.6738], [1.7635, -12.765, 0.8742], [1.7634, -10.1317, 2.6738], [1.7634, -3.3997, 0.9004], [1.7633, -0.9773, 6.1616], [1.7634, -12.765, 4.4734], [1.7635, -10.0272, 5.9658], [1.7635, -3.3997, 4.4472], [1.7635, -0.9774, 9.8816], [1.7635, -13.171, 8.0216], [1.7634, -10.9637, 8.0215], [1.7635, -3.4292, 8.0216], [3.5471, -7.528, 2.6738], [3.5354, -5.952, 0.893], [3.5335, -3.3873, 2.6738], [3.5719, -10.1277, 0.9311], [3.5315, -7.5343, 6.234], [3.5354, -5.952, 4.4547], [3.5329, -3.4034, 6.2307], [3.5718, -10.1277, 4.4166], [3.5315, -7.5343, 9.8093], [3.5231, -5.9659, 8.0216], [3.5329, -3.4034, 9.8125], [3.8094, -10.0286, 8.0216], [5.3, -0.7762, 2.6739], [5.2789, -12.7192, 0.8833], [5.3127, -10.1345, 2.6738], [5.2969, -3.388, 0.8925], [5.2924, -0.7922, 6.2331], [5.2789, -12.7191, 4.4644], [5.3305, -10.1154, 6.1883], [5.2969, -3.388, 4.4552], [5.2924, -0.7923, 9.81], [5.3005, -12.743, 8.0216], [5.3305, -10.1153, 9.8549], [5.2987, -3.4009, 8.0216], [7.0538, -7.5309, 2.6739], [7.0538, -5.9471, 0.8954], [7.0538, -3.371, 2.6738], [7.0538, -10.1354, 0.9179], [7.0538, -7.5222, 6.2249], [7.0538, -5.9471, 4.4523], [7.0538, -3.3784, 6.2351], [7.0538, -10.1356, 4.4297], [7.0538, -7.5221, 9.8183], [7.0539, -5.9499, 8.0216], [7.0538, -3.3784, 9.8081], [7.0539, -10.1305, 8.0216], [8.8078, -0.7762, 2.6738], [8.829, -12.7192, 0.8833], [8.7949, -10.1343, 2.6738], [8.8108, -3.388, 0.8925], [8.8153, -0.7923, 6.2331], [8.8289, -12.7192, 4.4644], [8.7772, -10.1154, 6.1881], [8.8108, -3.388, 4.4552], [8.8153, -0.7922, 9.81], [8.8073, -12.743, 8.0215], [8.7772, -10.1154, 9.855], [8.809, -3.4009, 8.0216], [-0.0204, -7.528, 2.6739], [-0.0086, -5.952, 0.893], [-0.0066, -3.3873, 2.6738], [-0.045, -10.1276, 0.931], [-0.0048, -7.5342, 6.2339], [-0.0086, -5.952, 4.4547], [-0.006, -3.4034, 6.2307], [-0.045, -10.1277, 4.4166], [-0.0048, -7.5342, 9.8093], [0.0037, -5.9659, 8.0216], [-0.006, -3.4034, 9.8124], [-0.2828, -10.029, 8.0215], [1.7636, 3.4865, -0.6182], [1.7634, -5.3716, 2.6738], [1.7634, -8.1051, 0.9272], [1.7634, -5.3749, 6.2343], [1.7634, -8.105, 4.4205], [1.7634, -5.3748, 9.8089], [1.7633, -8.213, 8.0217], [3.5219, -12.1168, 2.6738], [3.5444, -1.4135, 0.9073], [3.492, -12.0807, 6.2795], [3.5443, -1.4136, 4.4404], [3.4922, -12.0807, 9.7638], [3.5494, -1.4546, 8.0216], [5.2937, -5.3593, 2.6739], [5.2993, -8.1444, 0.8999], [5.2916, -5.3662, 6.2364], [5.2992, -8.1445, 4.4479], [5.2915, -5.3662, 9.8068], [5.3261, -8.1009, 8.0216], [7.0539, -12.1202, 2.6738], [7.0539, -1.3951, 0.8911], [7.0539, -12.1062, 6.2334], [7.0539, -1.3952, 4.4566], [7.0539, -12.1061, 9.8097], [7.0539, -1.4009, 8.0216], [8.814, -5.3592, 2.6739], [8.8083, -8.1444, 0.8998], [8.816, -5.3662, 6.2364], [8.8083, -8.1444, 4.4478], [8.8161, -5.3662, 9.8068], [8.7816, -8.101, 8.0216], [0.0051, -12.1167, 2.6738], [-0.0174, -1.4135, 0.9072], [0.0348, -12.0807, 6.2793], [-0.0175, -1.4136, 4.4404], [0.0349, -12.0807, 9.7637], [-0.0225, -1.4546, 8.0216]]}}, {"defect": "Ti on Si's site and Si interstitial, which the Ti interstitial can turn into", "stoichiometric": {"effective formation energy, eV": {"r²SCAN": 5.86, "PBEsol": 5.86, "RPBE": 5.44}, "log10 of its share of the sites at 400 °C": {"r²SCAN": -39.3, "PBEsol": -39.4, "RPBE": -36.2}}, "0.2 at.% more Si": {"effective formation energy, eV": {"r²SCAN": 6.76, "PBEsol": 6.91, "RPBE": 6.25}, "log10 of its share of the sites at 400 °C": {"r²SCAN": -43.6, "PBEsol": -44.8, "RPBE": -39.8}}, "0.2 at.% more Ti": {"effective formation energy, eV": {"r²SCAN": 4.18, "PBEsol": 4.35, "RPBE": 3.91}, "log10 of its share of the sites at 400 °C": {"r²SCAN": -30.9, "PBEsol": -31.0, "RPBE": -29.1}}, "r²SCAN relaxation volume": 24.7, "in r²SCAN": {"parts": [{"part": "Ti on Si's site", "site's multiplicity and symmetry": "4, m2m", "neighbours": {"Si": "1 at 2.42, 3 at 2.59, 1 at 2.62, 1 at 2.65", "Ti": "2 at 2.63, 2 at 2.72"}}, {"part": "Si interstitial", "neighbours": {"Si": "1 at 2.22, 4 at 2.27", "Ti": "4 at 2.66"}}], "the parts' distances from each other, from an antisite's lattice site": [3.67], "other atoms far off any site, with that distance": [["Ti", 0.75], ["Si", 0.61]]}, "structure": {"elements, in order": "Si72Ti37", "positions": [[1.7635, -11.0945, 0.8921], [1.7635, -10.0468, 2.9181], [1.7635, -3.3827, 0.8331], [1.7635, -0.7786, 6.2775], [1.7634, -12.9863, 4.3413], [1.7635, -10.1383, 6.2292], [1.7634, -3.3806, 4.547], [1.7635, -0.8641, 9.7108], [1.7635, -12.7083, 8.0256], [1.7635, -10.0294, 9.5749], [1.7635, -3.3937, 8.0214], [3.5266, -7.5229, 2.6787], [3.522, -5.9562, 0.8914], [3.6002, -3.368, 2.6799], [3.7673, -10.033, 0.8967], [3.5418, -7.5379, 6.2365], [3.5319, -5.9473, 4.4616], [3.5488, -3.4055, 6.2616], [3.5648, -10.1434, 4.4876], [3.5283, -7.5364, 9.8028], [3.533, -5.9632, 8.0206], [3.5434, -3.4169, 9.7837], [3.5645, -10.1415, 7.986], [5.2679, -0.7832, 2.6815], [5.304, -12.7496, 0.8818], [5.3226, -10.1255, 2.7177], [5.3123, -3.4141, 0.875], [5.3311, -0.7719, 6.2662], [5.282, -12.7253, 4.4597], [5.306, -10.1348, 6.2375], [5.3091, -3.3998, 4.4783], [5.33, -0.7824, 9.7691], [5.2829, -12.6924, 8.0247], [5.3203, -10.1194, 9.7617], [5.3065, -3.4046, 8.0234], [7.0539, -7.5415, 2.6865], [7.0539, -5.9644, 0.8949], [7.0539, -3.3848, 2.6791], [7.0539, -10.1324, 0.894], [7.0539, -7.5475, 6.2386], [7.0539, -5.9643, 4.4587], [7.0539, -3.3855, 6.2484], [7.0539, -10.1357, 4.4769], [7.0539, -7.5386, 9.7938], [7.0539, -5.9644, 8.0184], [7.0539, -3.3906, 9.794], [7.0538, -10.1294, 7.9996], [8.8399, -0.7833, 2.6815], [8.8037, -12.7497, 0.8817], [8.7851, -10.1254, 2.7176], [8.7955, -3.4141, 0.875], [8.7767, -0.772, 6.2662], [8.8258, -12.7254, 4.4597], [8.8018, -10.1348, 6.2375], [8.7987, -3.3998, 4.4783], [8.7778, -0.7824, 9.7691], [8.8249, -12.6924, 8.0247], [8.7874, -10.1193, 9.7617], [8.8014, -3.4046, 8.0235], [0.0004, -7.5229, 2.6787], [0.0049, -5.9562, 0.8913], [-0.0736, -3.3679, 2.6799], [-0.2403, -10.0329, 0.8966], [-0.0149, -7.5378, 6.2365], [-0.005, -5.9473, 4.4616], [-0.0219, -3.4055, 6.2616], [-0.0379, -10.1434, 4.4875], [-0.0013, -7.5363, 9.8028], [-0.006, -5.9631, 8.0206], [-0.0163, -3.4169, 9.7837], [-0.0375, -10.1414, 7.9859], [1.7635, 0.2031, 1.0506], [1.7634, -5.3322, 2.6783], [1.7635, -8.2056, 0.8956], [1.7635, -5.3759, 6.2426], [1.7635, -8.1072, 4.4798], [1.7635, -5.3801, 9.805], [1.7635, -8.1195, 7.9891], [3.5036, -12.1041, 2.6369], [3.64, -1.4411, 0.7661], [3.5167, -12.1263, 6.2315], [3.6245, -1.4018, 4.5922], [3.4947, -12.096, 9.8443], [3.5526, -1.4155, 8.0141], [5.2873, -5.3656, 2.6784], [5.3166, -8.1075, 0.893], [5.2984, -5.383, 6.2441], [5.2925, -8.1482, 4.4612], [5.2963, -5.3876, 9.7989], [5.2948, -8.1497, 8.0159], [7.0539, -12.1082, 2.6793], [7.0539, -1.4064, 0.9008], [7.0539, -12.103, 6.2407], [7.0539, -1.3998, 4.4489], [7.0539, -12.0917, 9.7979], [7.0539, -1.4036, 8.0196], [8.8204, -5.3656, 2.6784], [8.7911, -8.1074, 0.893], [8.8093, -5.383, 6.2442], [8.8153, -8.1481, 4.4612], [8.8115, -5.3876, 9.7989], [8.813, -8.1496, 8.0159], [0.0234, -12.1041, 2.6368], [-0.113, -1.441, 0.7661], [0.0103, -12.1263, 6.2315], [-0.0976, -1.4017, 4.5922], [0.0322, -12.096, 9.8442], [-0.0256, -1.4155, 8.0141], [1.7635, -1.5362, 2.7348]]}}, {"defect": "Ti interstitial", "stoichiometric": {"effective formation energy, eV": {"r²SCAN": 5.91, "PBEsol": 5.79, "RPBE": 5.3}, "log10 of its share of the sites at 400 °C": {"r²SCAN": -39.2, "PBEsol": -38.4, "RPBE": -34.7}}, "0.2 at.% more Si": {"effective formation energy, eV": {"r²SCAN": 6.81, "PBEsol": 6.84, "RPBE": 6.11}, "log10 of its share of the sites at 400 °C": {"r²SCAN": -43.5, "PBEsol": -43.7, "RPBE": -38.3}}, "0.2 at.% more Ti": {"effective formation energy, eV": {"r²SCAN": 4.23, "PBEsol": 4.28, "RPBE": 3.78}, "log10 of its share of the sites at 400 °C": {"r²SCAN": -30.7, "PBEsol": -29.9, "RPBE": -27.5}}, "r²SCAN relaxation volume": 29.9, "in r²SCAN": {"parts": [{"part": "Ti interstitial", "neighbours": {"Si": "5 at 2.27", "Ti": "1 at 2.71, 4 at 2.80"}, "Bader charge": 0.75, "Bader volume": 9.4}]}}], "run_times": ["r²SCAN relaxation of the crystal, and its stresses in each functional, in our DFT code (6 atoms): 96 s on 16 vCPUs (AMD EPYC).", "r²SCAN relaxation in our DFT code (108 atoms): 10 s on 16 vCPUs (AMD EPYC).", "r²SCAN single point, with a search for lower electronic states, in our DFT code, 10 runs (107 to 109 atoms): 16 to 33 s each on one H200.", "PBEsol single point, with a search for lower electronic states, in our DFT code, 10 runs (107 to 109 atoms): 11 to 22 s each on one H200.", "RPBE single point, with a search for lower electronic states, in our DFT code, 10 runs (107 to 109 atoms): 11 to 17 s each on one H200.", "r²SCAN vibrations in our DFT code, 8 runs (107 to 109 atoms): 15 to 239 s each on one H200.", "search for forms on a learned potential, 6 runs (107 to 109 atoms): 31 to 194 s each on 16 vCPUs (AMD EPYC, Intel Xeon).", "r²SCAN single points on proposed structures in our DFT code, 6 runs (107 to 109 atoms): 8 to 17 s each on one H200.", "r²SCAN relaxation in our DFT code, 10 runs (107 to 109 atoms): 7 to 13 s each on one H200."]}